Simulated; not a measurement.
{"formula": "CuTcF7", "space_group": "C2/c", "property": "orbital make-up of the electronic states", "method": {"name": "r²SCAN+U (U = 3 eV on Cu), with Löwdin's projections of the states", "program": "our DFT code", "known_error": "In our tests on eleven compounds of Cr to Ni, VASP's U, which acts on other orbitals than our DFT code's, gave the d states 1 to 9 points more of the valence edge, in one made the lowest empty state another band's, and moved the d states' centre up by up to 0.4 eV and the anion's p down by up to 0.6 in the five where those were compared, while another choice of orbitals often changes a share by 10 to 60% of itself."}, "notes": ["Our DFT code projects the states on free atoms' orbitals, made orthogonal by Löwdin's method, and our own script averages over energy, so counts and shares are approximate.", "A shell's centre is the mean energy of the middle 80% of its filled states, over all its element's atoms, and its marks are the means around their 10% and 90% points. Its count includes its share of the bonds, so a formally empty shell has one too.", "What a shell has below the lowest energy that is counted, as in the 2s bands of N, O and F, is left out, so its count can be short.", "Energies are from the valence-band top, and states are counted down to −12 eV. A shell may have gaps between its marks, so its centre is a mean and needn't be a level. Weight in a distant band can pull a mark far out, and the centre too.", "The U lowers the filled states of the shell that it acts on and raises the empty ones, so these figures depend on its size.", "The shares of the highest filled and the lowest empty state are means over any states that are degenerate with them. Those within 0.3 eV can differ, since a flatter band nearby can outweigh that state.", "The rest of the states lies in shells that aren't named, such as most elements' outer s, or in no orbital, as between the atoms. Most metals' empty p shells aren't projected on, so their neighbours' counts and shares take in part of that weight.", "The remaining notes are on the crystal's structure and ground state.", "r²SCAN+U can choose the wrong magnetic order, or give one to a crystal that really has none.", "With a U, an order of the d orbitals can distort a crystal far more than it really does."], "caution": "The crystal's structure or ground state is in some doubt; see the notes after the results.", "values": {"filled_shells": {"Cu 3d": {"electrons_per_atom": 9.1, "centre_eV": -3.54, "lower_mark_eV": -6.0, "upper_mark_eV": -1.7}, "Tc 4d": {"electrons_per_atom": 4.2, "centre_eV": -4.6, "lower_mark_eV": -7.0, "upper_mark_eV": -0.1}, "F 2p": {"electrons_per_atom": 5.5, "centre_eV": -4.08, "lower_mark_eV": -6.3, "upper_mark_eV": -2.3}}, "shares_within_0.3_eV_of_the_valence_band_top_percent": {"Tc 4d": 57, "F 2p": 40, "Cu 3d": 2, "the rest": 2}, "shares_within_0.3_eV_of_the_conduction_band_bottom_percent": {"Tc 4d": 62, "F 2p": 36, "the rest": 2}, "shares_of_the_highest_filled_state_percent": {"Tc 4d": 55, "F 2p": 40, "Cu 3d": 3, "the rest": 2}, "shares_of_the_lowest_empty_state_percent": {"Tc 4d": 62, "F 2p": 36, "the rest": 2}}, "structure": {"cell": {"a": 12.969, "b": 6.918, "c": 7.091, "beta": 119.91}, "sites": [["Cu", "4a", 0, 0, 0], ["Tc", "4c", 0.25, 0.25, 0], ["F", "4e", 0, 0.079, 0.25], ["F", "8f", 0.1212, 0.204, 0.0587], ["F", "8f", 0.1439, 0.2147, 0.7036], ["F", "8f", 0.2167, 0.4908, 0.4715]], "relaxed_in": "r²SCAN+U (U = 3 eV on Cu)", "starting_structure": "a guess, made by putting other elements into another crystal's structure, and relaxing or resizing it with learned potentials"}, "ground_state": {"method": "r²SCAN+U", "program": "our DFT code", "energy_above_hull_meV_per_atom": 3, "magnetic_order": "antiferromagnetic"}, "notes_on_the_results": {"notes": ["The remaining notes are on the crystal's structure and ground state.", "The crystal's relaxation began in space group Imma with 18 atoms in the primitive cell, and didn't keep that symmetry.", "The electrons with a U may settle in several states, and this is the lowest that a search found in this cell.", "The crystal has moments on Tc, which has no U, and in our tests on such compounds the gap in r²SCAN+U was typically a third of HSE06's."]}, "run_times": {"this_property": ["Our DFT code, r²SCAN+U single point with density of states (18 atoms, 5×5×5 k-mesh, 900-point k-mesh for the density of states, spin-polarised): 7.0 min on 16 vCPUs (Intel Xeon)."]}}